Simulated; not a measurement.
{"formula": "Ba3Ca3Cr2N8", "space_group": "P2_12_12_1", "property": "elastic stiffness", "method": {"name": "r²SCAN, from the stresses under small strains with the atoms relaxed, at 0 K", "program": "dft", "known_error": "In our tests of r²SCAN on semiconductors and insulators without moments, the bulk modulus was typically 6% from the measured one (167 crystals), and the shear modulus 4%, mostly too high (57)."}, "notes": ["The remaining notes are on the crystal's structure and ground state.", "The gap in r²SCAN is typically 20 to 30% too narrow, by our tests."], "caution": "Some of these results are doubtful; see the notes after them.", "structure": {"cell": {"a": 9.392, "b": 10.01, "c": 11.464}, "sites": [["Ba", "4a", 0.0678, 0.0057, 0.3664], ["Ba", "4a", 0.0711, 0.5142, 0.6288], ["Ba", "4a", 0.1211, 0.7221, 0.8952], ["Ca", "4a", 0.1436, 0.2101, 0.1153], ["Ca", "4a", 0.2099, 0.6257, 0.3561], ["Ca", "4a", 0.2194, 0.1292, 0.6484], ["Cr", "4a", 0.036, 0.8447, 0.6275], ["Cr", "4a", 0.0433, 0.3453, 0.3598], ["N", "4a", 0.0541, 0.9791, 0.0852], ["N", "4a", 0.0693, 0.4643, 0.9357], ["N", "4a", 0.0712, 0.7414, 0.2165], ["N", "4a", 0.0761, 0.2418, 0.7912], ["N", "4a", 0.1229, 0.2565, 0.4729], ["N", "4a", 0.125, 0.7537, 0.5208], ["N", "4a", 0.165, 0.9121, 0.7209], ["N", "4a", 0.1726, 0.4018, 0.2629]], "relaxed_in": "r²SCAN", "starting_structure": "a guess, made by putting other elements into another crystal's structure, and relaxing or resizing it with learned potentials"}, "values": {"bulk_modulus_GPa": null, "shear_modulus_GPa": null, "young_modulus_GPa": null, "poisson_ratio": null, "elastically_stable": null, "elastic_constants_GPa": null, "density_g_per_cm3": 4.61}, "ground_state": {"method": "r²SCAN", "program": "dft", "energy_above_hull_meV_per_atom": 0, "magnetic_order": "none"}, "notes_on_the_results": {"notes": ["A strain of about 1% moves atoms by up to 0.21 Å, too far for the stresses to be taken as linear in it, so there are no reliable elastic constants. The crystal is very soft along that motion, or unstable. Atoms of the site N2, counting that element's sites in the structure's order, move furthest, one of them roughly along [11−1], under the strain ε₃ = −1%, ε₆ = +1.5% (x along a and y in the plane of a and b).", "A linear fit to the stresses all the same gives, in GPa, C₁₁ = 144, C₁₂ = 37.8, C₁₃ = 37.0, C₂₂ = 152, C₂₃ = 44.5, C₃₃ = 126, C₄₄ = 36.1, C₅₅ = 30.8, C₆₆ = 4.0 (atoms relaxed under strains of about 1%, x along a and y in the plane of a and b). Hill's mean of those gives a bulk modulus of 73.2 GPa and a shear modulus of 24.3 GPa. These numbers may be far off, and don't count as results."]}, "run_times": {"this_property": ["r²SCAN relaxation in a fixed cell for the elastic constants, 6 runs (64 atoms, 3×3×3 k-mesh): from 2.4 min to 4.0 min (both of those: 6 steps) on 16 vCPUs (Intel Xeon), summing to 19 min."]}}